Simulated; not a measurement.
{"formula": "Ba2Ca2P2Se", "space_group": "I4/mmm", "property": "Seebeck coefficient against doping and temperature", "of": {"carriers": "electrons"}, "method": {"name": "Boltzmann equation at a constant relaxation time, on r²SCAN's bands with spin–orbit coupling and without rVV10", "program": "The DFT code and BoltzTraP2 26.3.1", "known_error": "In our tests on 18 doped crystals with gaps under 1 eV in r²SCAN, it missed 76 measured coefficients by 24 μV/K in the median, and nine in ten by under 100. Our checks add no k-points between the lines that a note describes, so a value can occasionally be off by several times what they show, above all where many bands cross near an edge, as in a supercell."}, "notes": ["Each mass is that of one parabolic band with as many electrons and the same conductivity or Seebeck coefficient. Those are of the electrons alone, and count the undoped crystal's own among them.", "The values without an axis are for grains of all orientations side by side.", "While one sign of carrier conducts, the coefficient depends on how the relaxation time changes with energy, and not on its length. The second set of values has scattering in proportion to the density of states, which in doped crystals missed measurements by more, nearly always falling short, and sometimes had the wrong sign.", "The highest power factor is sought among the dopings of 10¹⁷ to 10²¹ per cm³ that give the coefficient the carriers' own sign, and leave the Fermi level within 0.5 eV of the gap.", "Doping only moves the Fermi level in the static crystal's bands, which is crude at 10²¹ per cm³. Phonon drag and polarons are left out, and whether the crystal can be so doped or so heated isn't calculated."], "caution": "Some of these results are doubtful; see the notes after them.", "structure": {"cell": {"a": 5.207, "c": 16.902}, "sites": [["Ba", "4e", 0, 0, 0.1854], ["Ca", "4c", 0, 0.5, 0], ["P", "4e", 0, 0, 0.3754], ["Se", "2a", 0, 0, 0]], "relaxed_in": "r²SCAN+rVV10", "starting_structure": "a guess, made by putting other elements into a structure that a learned potential had relaxed, and scaling its cell"}, "values": {"net_doping_per_cm3": [1e+18, 1e+19, 1e+20, 1e+21], "seebeck_coefficient_microvolt_per_K": {"300 K": [-394, -205, -72, null], "600 K": [-486, -300, -132, null], "900 K": [-257, -340, -175, null]}, "seebeck_coefficient_with_scattering_by_density_of_states_microvolt_per_K": {"300 K": [-338, -153, -26, null], "600 K": [-426, -234, -75, null], "900 K": [-361, -286, -118, null]}, "seebeck_coefficient_by_axis_microvolt_per_K": {"a": {"300 K": [-394, -206, -74, null], "600 K": [-494, -303, -135, null], "900 K": [-385, -352, -178, null]}, "c": {"300 K": [-385, -195, -34, null], "600 K": [-378, -256, -61, null], "900 K": [374, -140, -89, null]}}, "conductivity_over_relaxation_time_1e18_per_ohm_m_s": {"300 K": [0.073, 0.71, 5.9, null], "600 K": [0.064, 0.62, 5.4, null], "900 K": [0.16, 0.57, 5.0, null]}, "conductivity_over_relaxation_time_by_axis_1e18_per_ohm_m_s": {"a": {"300 K": [0.1, 0.99, 8.3, null], "600 K": [0.089, 0.87, 7.7, null], "900 K": [0.2, 0.8, 7.2, null]}, "c": {"300 K": [0.017, 0.16, 1.1, null], "600 K": [0.013, 0.12, 0.77, null], "900 K": [0.082, 0.097, 0.56, null]}}, "undoped_seebeck_coefficient_microvolt_per_K": {"600 K": -184, "900 K": -167}, "undoped_seebeck_coefficient_with_scattering_by_density_of_states_microvolt_per_K": {"600 K": -498, "900 K": -350}, "undoped_seebeck_coefficient_by_axis_microvolt_per_K": {"a": {"600 K": -483, "900 K": -347}, "c": {"600 K": 578, "900 K": 439}}, "undoped_conductivity_over_relaxation_time_1e18_per_ohm_m_s": {"600 K": 0.0096, "900 K": 0.14}, "undoped_conductivity_over_relaxation_time_by_axis_1e18_per_ohm_m_s": {"a": {"600 K": 0.01, "900 K": 0.16}, "c": {"600 K": 0.0081, "900 K": 0.097}}, "undoped_carriers_of_each_sign_per_cm3": {"600 K": 1e+17, "900 K": 1.8e+18}, "fermi_level_above_the_conduction_band_bottom_eV": {"300 K": [-0.05, 0.02, 0.14, null], "600 K": [-0.17, -0.04, 0.12, null], "900 K": [-0.24, -0.12, 0.09, null]}, "conductivity_mass_in_electron_masses": {"300 K": [0.38, 0.4, 0.48, null], "600 K": [0.45, 0.46, 0.52, null], "900 K": [0.51, 0.52, 0.57, null]}, "seebeck_mass_in_electron_masses": {"300 K": [0.46, 0.47, 0.53, null], "600 K": [0.5, 0.51, 0.55, null], "900 K": [0.53, 0.53, 0.55, null]}, "highest_power_factor_over_relaxation_time_1e10_W_per_m_K2_s": {"300 K": 3.4, "600 K": 9.4, "900 K": 15}, "doping_at_that_power_factor_per_cm3": {"300 K": 3e+19, "600 K": 9e+19, "900 K": 1e+20}, "seebeck_coefficient_at_that_power_factor_microvolt_per_K": {"300 K": -131, "600 K": -139, "900 K": -151}, "gap_of_these_bands_eV": 0.67}, "ground_state": {"method": "r²SCAN+rVV10", "program": "dft", "energy_above_hull_meV_per_atom": 349, "magnetic_order": "none"}, "notes_on_the_results": {"notes": ["The undoped crystal's own electrons and holes change the coefficient by 10 μV/K or more up to 10¹⁹ per cm³ at 900 K, and the second set's often at heavier doping and lower temperature too. Those values hang on the gap, and on giving electrons and holes the same relaxation time. r²SCAN usually makes a gap too narrow. HSE06 gives these bands a gap of 1.00 eV.", "The bands have a gap of 0.67 eV, against a gap of 0.68 eV without spin–orbit coupling.", "Within 0.3 eV of their bottom, the conduction bands have minima at the zone-boundary point k = (0, 0, 1) (one valley). Here k is in the reciprocal axes of the conventional cell. Valleys with a barrier of under 15 meV between them count as one. Where two bands cross, the interpolation can make the crossing look like a valley.", "The sums count the calculated bands' states within 1.2 eV of the band edges, with BoltzTraP2's limit on the Fermi function's argument (fd._FD_XMAX) set to 60. For the second set, our script finds the mean squared velocity at each energy in bins of 0.005 meV, on up to eight randomly shifted k-meshes.", "BoltzTraP2 interpolated the bands from 293 k-points that symmetry leaves distinct, and misses further points near the edges by about 1 meV. The crystal's lattice planes lie up to 8.5 Å apart, so each k-point near a band edge was put on a line of 12 across the zone, at right angles to those planes. As a check, the sums were repeated with lines of half as many, and with a Fourier series that is smoother from one line to the next, each time with other random shifts. That changes the given tables of Seebeck coefficients and conductivities by 1% or less, with a coefficient's size taken as at least 86 μV/K and at most 500.", "The undoped values hang on the gap, and the coefficient above all on the assumption that electrons and holes have the same relaxation time. At 300 K so few carriers cross the gap that they aren't given.", "A null Seebeck coefficient at one doping is where the Fermi level would lie over 0.5 eV beyond the gap, which wasn't calculated.", "The remaining notes are on the crystal's structure and ground state.", "At its size, the gap in r²SCAN+rVV10 is typically 20 to 40% too narrow, by our tests, and can be under half the real one."]}, "run_times": {"this_property": ["r²SCAN single point, 2 runs (7 atoms): 7 s (36 k-points) and 9 s (147 k-points) on 4 vCPUs (AMD EPYC).", "r²SCAN single point with band energies, 2 runs (7 atoms, 100 k-points): 10 s (bands at 13 k-points) and 14 s (bands at 61 k-points) on 4 vCPUs (AMD EPYC).", "r²SCAN+SOC single point with band energies, 3 runs (7 atoms, 100 k-points): from 6 s (bands at 64 k-points) to 16 s (bands at 51 k-points) on 16 vCPUs, summing to 31 s.", "r²SCAN+SOC single point with band energies (7 atoms, 100 k-points, bands at 3 k-points): 20 s on 4 vCPUs (Intel Xeon).", "r²SCAN+SOC single point with band energies (7 atoms, 100 k-points, bands at 185 k-points): 3.8 min on 4 vCPUs (Intel Xeon).", "BoltzTraP2, band interpolation and Boltzmann transport, 3 runs (7 atoms, 9 bands): from 18 s to 27 s (both of those: 293 irreducible k-points) on 4 vCPUs (AMD EPYC), summing to 65 s.", "BoltzTraP2, band interpolation and search for valleys (7 atoms, 9 bands, 114 irreducible k-points): 4 s on 4 vCPUs (Intel Xeon).", "Together these used 32 vCPU-minutes."]}}